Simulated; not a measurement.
{"material": "I-42m Cu₂ZnGeS₄(001) on Pmc2₁ InGaN₂(010) [wurtzite (10-10)]", "family": "junctions of semiconductors and insulators", "design": {"substrate": "InGaN2", "film": "Cu2ZnGeS4", "fit": 1}, "method": "One abrupt interface between two stoichiometric slabs in vacuum, at 0 K, with the film strained to the substrate. Indices are on the axes of each space group's standard setting. Each crystal was relaxed beforehand in r²SCAN+rVV10 in VASP. The learned potential PET-MAD ranked its faces and endings, and with D3 chose the arrangement, and but for magnetic metals and some other magnets set the film's thinning and inner displacements and each slab's far face, which DFT holds as they are. r²SCAN+rVV10 in our DFT code (PAW, 480 eV, dipole correction) relaxed up to 6 Å on each side of the interface, and the same atoms of each slab alone, for up to three pairs of endings. The values are those of the pair with the highest work of separation less the cost of its two cuts, which is the potential's less what the bare slabs gain in DFT. Band edges are those of the unstrained bulk crystals in HSE06, plus any spin–orbit shift from r²SCAN in VASP, lined up by the atoms' potentials in each slab's middle, and followed to the interface along any field there.", "check_against_measurements": {"summary": "The valence offsets were compared with published measurements on 103 pairs, whatever face was measured, and the conduction offsets on 40, many of them derived from measured gaps. They were 0.91 and 0.93 eV off (root mean square). Half of the valence offsets were within 0.38 eV, but 19 missed by over 1 eV, and the worst by 3.9 eV. Sorted afterwards, those with a face that is said to be made neutral by a partly filled plane, or with a warning of a field, did no better than predicting no change, and those with a gap of over 6 eV were about 1.2 eV off. The work and the dipole are unchecked. About a fifth of the library was added after this comparison: most of its magnets, ordered alloys and semimetals, every crystal of over 24 atoms, and those with Pr, Nd or a noble gas.", "properties": {"valence offset": {"bar": "missed, with a mean error in a change of 0.92 eV, against a bar of 0.35 and 1.76 for predicting no change", "least_change_taken_as_resolved": "0.95 eV"}, "conduction offset": {"bar": "missed, with a mean error in a change of 0.70 eV, against a bar of 0.35 and 1.42 for predicting no change", "least_change_taken_as_resolved": "0.95 eV"}}}, "warnings": ["Under this face, InGaN₂'s ordered cell has planes with unlike shares of In and Ga, where a random alloy's are alike. So its bare levels and the values belong to this ordering and ending, and needn't be the alloy's.", "InGaN₂ is a small ordered cell, which stands for a crystal whose mixed atoms are usually disordered. Its gap and band edges may differ from a random one's by a few tenths of an eV.", "Nothing tests how far the two crystals would react in time, or whether this interface could be grown. Other faces, endings or oxygen contents can give very different values."], "caution": "Some of these results are doubtful; see the notes after them.", "substrate": {"formula": "InGaN2", "space_group": "Pmc2_1", "lattice_lengths_A": [3.341, 5.848, 5.45], "face": "(010)", "cells_in_the_ending": 1, "outer_planes_before_relaxing": "InN, GaN at 1.0 Å, GaN at 2.8 Å", "on_the_relaxed_bare_face": "each element's outermost atom lies at a depth of 0.0 Å for N, 0.2 Å for In and 0.8 Å for Ga", "hse06_gap_eV": 1.59, "r2scan_rvv10_gap_without_spin_orbit_coupling_eV": 0.82, "spin_orbit_coupling_included": true, "bare_ionisation_energy_eV": 5.82, "bare_electron_affinity_eV": 4.23}, "film": {"formula": "Cu2ZnGeS4", "space_group": "I-42m", "lattice_lengths_A": [5.262, 5.262, 10.58], "face": "(001)", "cells_in_the_ending": 1, "outer_planes_before_relaxing": "Cu, S₂ at 1.3 Å, ZnGe at 2.6 Å (the cut goes through a plane of Cu₂, and leaves it partly filled, with Cu)", "on_the_relaxed_bare_face": "each element's outermost atom lies at a depth of 0.0 Å for Cu, 0.3 Å for S, 1.7 Å for Zn and 1.7 Å for Ge", "note": "The lattice lengths are the unstrained crystal's, and the bare levels the strained film's.", "hse06_gap_eV": 1.66, "r2scan_rvv10_gap_without_spin_orbit_coupling_eV": 0.8, "spin_orbit_coupling_included": true, "bare_ionisation_energy_eV": 5.35, "bare_electron_affinity_eV": 3.68}, "fit": "2 cells of Cu₂ZnGeS₄(001) on 3 of InGaN₂(010), with [010] along [001], in 54.6 Å² and 176 atoms; the film is strained by +3.6% and −4.8% in the plane and +1.0% along its normal", "values": {"valence_offset_eV": 0.46, "conduction_offset_eV": 0.53, "work_of_separation_J_per_m2": 1.18, "shortest_distance_across_A": 1.92, "interface_dipole_eV": -0.02, "alignment": "staggered (type II), with the lower conduction edge in InGaN₂ and the higher valence edge in Cu₂ZnGeS₄"}, "standard_errors": {}, "definitions": {"valence_offset_eV": "The film's valence edge less the substrate's.", "conduction_offset_eV": "The film's conduction edge less the substrate's.", "work_of_separation_J_per_m2": "The energy to part the interface into two relaxed slabs, with the film still strained.", "shortest_distance_across_A": "The shortest distance between an atom of the substrate and one of the film.", "interface_dipole_eV": "How far joining raises the film's levels against the substrate's, from where a common vacuum level puts them."}, "search": ["the learned potential PET-MAD, with D3's dispersion, relaxed 32 placings of 2 pairs of endings, and has a work of separation of 1.16 J/m² for this one", "InGaN₂ ends, before relaxing and in one cell of its face, in InN, GaN at 1.0 Å, GaN at 2.8 Å", "Cu₂ZnGeS₄ ends, before relaxing and in one cell of its face, in Cu, S₂ at 1.3 Å, ZnGe at 2.6 Å (the cut goes through a plane of Cu₂, and leaves it partly filled, with Cu)", "InGaN₂'s indices are on its ordered cell's axes, and its (010) is the (10-10) face of its parent wurtzite"], "other_endings": ["in the same DFT with InGaN₂ ending in GaN, InN at 1.0 Å, which ranks 0.35 J/m² behind: valence offset +1.39 eV, conduction offset +1.46 eV, dipole +0.17 eV and work of separation 0.87 J/m², with a bare ionisation energy of 6.57 eV for InGaN₂ and Cu–N nearest across (its joined cell's furthest atom, of Cu, moved 0.56 Å; less sure, for charge in r²SCAN's own bands)"], "bonding": "shortest distance across 1.92 Å (Cu–N, the film's atom first); contacts within 1.17 times their covalent radii and 0.7 Å of both atoms' shortest: Cu–N 3.7 per nm² at 1.92–1.96 Å, S–In 1.8 per nm² at 2.89 Å", "structure": {"cell_A": [[0.0, 5.45, 0.0], [-10.023, 0.0, 0.0], [0.0, 0.0, 61.44]], "symbols": "In N Ga N N Ga N In In N Ga N N Ga N In In N Ga N N Ga N In In N Ga N N Ga N In In N Ga N N Ga N In In N Ga N N Ga N In In N Ga N N Ga N In In N Ga N N Ga N In In N Ga N N Ga N In In N Ga N N Ga N In In N Ga N N Ga N In In N Ga N N Ga N In Cu S S Zn Ge S S Cu Cu S S Zn Ge S S Cu Cu S S Zn Ge S S Cu Cu S S Zn Ge S S Cu Cu S S Zn Ge S S Cu Cu S S Zn Ge S S Cu Cu S S Zn Ge S S Cu Cu S S Zn Ge S S Cu Cu S S Zn Ge S S Cu Cu S S Zn Ge S S Cu", "substrate_atoms": 96, "positions_from_the_learned_potential_A": [[-6.68, 5.25, 6.75], [-6.68, 3.22, 6.53], [-5.01, 2.71, 7.36], [-5.01, 0.78, 7.57], [-5.01, 3.5, 9.22], [-5.01, 5.43, 9.39], [-6.68, 0.57, 10.24], [-6.68, 2.74, 10.29], [-6.68, 5.45, 12.32], [-6.68, 3.28, 12.39], [-5.01, 2.72, 13.3], [-5.01, 0.77, 13.4], [-5.01, 3.5, 15.07], [-5.01, 5.44, 15.17], [-6.68, 0.55, 16.08], [-6.68, 2.72, 16.15], [-6.68, 5.45, 18.17], [-6.68, 3.28, 18.24], [-5.01, 2.72, 19.15], [-5.01, 0.77, 19.24], [-5.01, 3.5, 20.92], [-5.01, 5.44, 21.02], [-6.68, 0.55, 21.93], [-6.68, 2.72, 22.0], [-6.7, 0.01, 24.01], [-6.7, 3.29, 24.08], [-5.02, 2.71, 24.93], [-5.0, 0.78, 25.01], [-5.03, 3.51, 26.71], [-5.07, 0.01, 26.8], [-6.65, 0.57, 27.68], [-6.65, 2.64, 27.79], [-3.34, 5.25, 6.75], [-3.34, 3.22, 6.53], [-1.67, 2.71, 7.36], [-1.67, 0.78, 7.57], [-1.67, 3.5, 9.22], [-1.67, 5.43, 9.39], [-3.34, 0.57, 10.24], [-3.34, 2.74, 10.29], [-3.34, 5.45, 12.32], [-3.34, 3.28, 12.39], [-1.67, 2.72, 13.3], [-1.67, 0.77, 13.4], [-1.67, 3.5, 15.07], [-1.67, 5.44, 15.17], [-3.34, 0.55, 16.08], [-3.34, 2.72, 16.15], [-3.34, 5.45, 18.17], [-3.34, 3.28, 18.24], [-1.67, 2.72, 19.15], [-1.67, 0.77, 19.24], [-1.67, 3.5, 20.92], [-1.67, 5.44, 21.02], [-3.34, 0.55, 21.93], [-3.34, 2.72, 22.0], [-3.32, 5.45, 24.01], [-3.32, 3.28, 24.09], [-1.66, 2.72, 24.98], [-1.67, 0.78, 25.12], [-1.66, 3.51, 26.8], [-1.66, 0.01, 26.92], [-3.39, 0.52, 27.72], [-3.37, 2.65, 27.72], [-0.0, 5.25, 6.75], [-10.02, 3.22, 6.53], [-8.35, 2.71, 7.36], [-8.35, 0.78, 7.57], [-8.35, 3.5, 9.22], [-8.35, 5.43, 9.39], [-10.02, 0.57, 10.24], [-10.02, 2.74, 10.29], [0.0, 5.45, 12.32], [0.0, 3.28, 12.39], [-8.35, 2.72, 13.3], [-8.35, 0.77, 13.4], [-8.35, 3.5, 15.07], [-8.35, 5.44, 15.17], [0.0, 0.55, 16.08], [0.0, 2.72, 16.15], [0.0, 5.45, 18.17], [0.0, 3.28, 18.24], [-8.35, 2.72, 19.15], [-8.35, 0.77, 19.24], [-8.35, 3.5, 20.92], [-8.35, 5.44, 21.02], [0.0, 0.55, 21.93], [0.0, 2.72, 22.0], [-0.01, 0.01, 24.02], [-10.02, 3.28, 24.1], [-8.35, 2.72, 25.0], [-8.37, 0.78, 25.07], [-8.34, 3.52, 26.82], [-8.3, 0.04, 26.88], [-10.0, 0.58, 27.79], [-10.02, 2.7, 27.83], [-4.04, 4.89, 54.91], [-2.57, 3.44, 54.6], [-0.5, 0.89, 54.6], [-4.04, 2.16, 53.26], [-1.53, 4.89, 53.22], [-0.29, 3.58, 51.85], [-2.77, 0.75, 51.85], [-1.53, 2.16, 50.59], [-4.03, 4.89, 50.51], [-0.25, 0.84, 49.23], [-2.81, 3.48, 49.23], [-1.53, 4.89, 47.87], [-4.04, 2.16, 47.88], [-2.82, 0.85, 46.52], [-0.24, 3.47, 46.52], [-4.04, 4.89, 45.22], [-1.53, 2.16, 45.19], [-2.75, 3.57, 43.89], [-0.31, 0.75, 43.89], [-4.03, 2.16, 42.53], [-1.53, 4.88, 42.54], [-0.31, 3.57, 41.18], [-2.75, 0.75, 41.17], [-1.53, 2.16, 39.88], [-4.03, 4.88, 39.84], [-0.25, 0.84, 38.55], [-2.81, 3.48, 38.55], [-1.53, 4.89, 37.19], [-4.04, 2.16, 37.19], [-2.82, 0.85, 35.84], [-0.24, 3.47, 35.83], [-4.08, 4.93, 34.54], [-1.55, 2.18, 34.5], [-2.81, 3.57, 33.23], [-0.29, 0.71, 33.31], [-4.06, 2.19, 31.78], [-1.56, 4.91, 31.95], [-0.4, 3.48, 30.59], [-2.57, 0.87, 30.62], [-9.62, 5.15, 29.44], [-9.05, 4.89, 54.91], [-7.58, 3.44, 54.6], [-5.52, 0.89, 54.6], [-9.05, 2.16, 53.26], [-6.54, 4.89, 53.22], [-5.3, 3.58, 51.85], [-7.78, 0.75, 51.85], [-6.54, 2.16, 50.59], [-9.04, 4.89, 50.51], [-5.26, 0.84, 49.23], [-7.82, 3.48, 49.23], [-6.54, 4.89, 47.87], [-9.05, 2.16, 47.88], [-7.83, 0.85, 46.52], [-5.25, 3.47, 46.52], [-9.05, 4.89, 45.22], [-6.54, 2.16, 45.19], [-7.76, 3.57, 43.89], [-5.32, 0.75, 43.89], [-9.05, 2.16, 42.53], [-6.54, 4.88, 42.54], [-5.32, 3.57, 41.18], [-7.76, 0.75, 41.17], [-6.54, 2.16, 39.88], [-9.04, 4.88, 39.84], [-5.26, 0.84, 38.55], [-7.82, 3.48, 38.55], [-6.54, 4.89, 37.19], [-9.05, 2.16, 37.19], [-7.83, 0.85, 35.84], [-5.25, 3.47, 35.83], [-8.98, 4.82, 34.55], [-6.52, 2.14, 34.49], [-7.71, 3.57, 33.17], [-5.33, 0.75, 33.13], [-9.05, 2.12, 31.93], [-6.59, 4.93, 31.74], [-5.3, 3.61, 30.29], [-7.85, 0.79, 30.49], [-3.88, 4.98, 29.32]], "relaxed_positions_A": [[-6.68, 5.25, 6.75], [-6.68, 3.22, 6.53], [-5.01, 2.71, 7.36], [-5.01, 0.78, 7.57], [-5.01, 3.5, 9.22], [-5.01, 5.43, 9.39], [-6.68, 0.57, 10.24], [-6.68, 2.74, 10.29], [-6.68, 5.45, 12.32], [-6.68, 3.28, 12.39], [-5.01, 2.72, 13.3], [-5.01, 0.77, 13.4], [-5.01, 3.5, 15.07], [-5.01, 5.44, 15.17], [-6.68, 0.55, 16.08], [-6.68, 2.72, 16.15], [-6.68, 5.45, 18.17], [-6.68, 3.28, 18.24], [-5.01, 2.72, 19.15], [-5.01, 0.77, 19.24], [-5.01, 3.5, 20.92], [-5.01, 5.44, 21.02], [-6.68, 0.55, 21.93], [-6.68, 2.72, 22.0], [-6.7, 0.0, 24.01], [-6.7, 3.28, 24.08], [-5.02, 2.7, 24.94], [-5.0, 0.77, 25.0], [-5.02, 3.5, 26.71], [-5.06, 0.0, 26.8], [-6.64, 0.57, 27.67], [-6.64, 2.64, 27.8], [-3.34, 5.25, 6.75], [-3.34, 3.22, 6.53], [-1.67, 2.71, 7.36], [-1.67, 0.78, 7.57], [-1.67, 3.5, 9.22], [-1.67, 5.43, 9.39], [-3.34, 0.57, 10.24], [-3.34, 2.74, 10.29], [-3.34, 5.45, 12.32], [-3.34, 3.28, 12.39], [-1.67, 2.72, 13.3], [-1.67, 0.77, 13.4], [-1.67, 3.5, 15.07], [-1.67, 5.44, 15.17], [-3.34, 0.55, 16.08], [-3.34, 2.72, 16.15], [-3.34, 5.45, 18.17], [-3.34, 3.28, 18.24], [-1.67, 2.72, 19.15], [-1.67, 0.77, 19.24], [-1.67, 3.5, 20.92], [-1.67, 5.44, 21.02], [-3.34, 0.55, 21.93], [-3.34, 2.72, 22.0], [-3.32, 5.44, 24.01], [-3.32, 3.28, 24.08], [-1.66, 2.71, 24.99], [-1.67, 0.77, 25.11], [-1.67, 3.5, 26.8], [-1.66, 0.01, 26.92], [-3.39, 0.52, 27.71], [-3.37, 2.67, 27.76], [-0.0, 5.25, 6.75], [-10.02, 3.22, 6.53], [-8.35, 2.71, 7.36], [-8.35, 0.78, 7.57], [-8.35, 3.5, 9.22], [-8.35, 5.43, 9.39], [-10.02, 0.57, 10.24], [-10.02, 2.74, 10.29], [0.0, 5.45, 12.32], [0.0, 3.28, 12.39], [-8.35, 2.72, 13.3], [-8.35, 0.77, 13.4], [-8.35, 3.5, 15.07], [-8.35, 5.44, 15.17], [0.0, 0.55, 16.08], [0.0, 2.72, 16.15], [0.0, 5.45, 18.17], [0.0, 3.28, 18.24], [-8.35, 2.72, 19.15], [-8.35, 0.77, 19.24], [-8.35, 3.5, 20.92], [-8.35, 5.44, 21.02], [0.0, 0.55, 21.93], [0.0, 2.72, 22.0], [-0.0, 0.0, 24.03], [-10.02, 3.28, 24.1], [-8.35, 2.71, 25.01], [-8.36, 0.78, 25.07], [-8.33, 3.52, 26.82], [-8.3, 0.03, 26.89], [-10.0, 0.59, 27.77], [-10.02, 2.71, 27.84], [-4.04, 4.89, 54.93], [-2.56, 3.44, 54.62], [-0.5, 0.89, 54.62], [-4.03, 2.16, 53.28], [-1.52, 4.89, 53.23], [-0.28, 3.58, 51.87], [-2.76, 0.75, 51.87], [-1.52, 2.17, 50.6], [-4.02, 4.89, 50.53], [-0.24, 0.84, 49.25], [-2.81, 3.48, 49.25], [-1.52, 4.89, 47.89], [-4.03, 2.16, 47.89], [-2.81, 0.85, 46.54], [-0.23, 3.47, 46.53], [-4.03, 4.89, 45.24], [-1.52, 2.16, 45.2], [-2.75, 3.57, 43.91], [-0.3, 0.75, 43.9], [-4.03, 2.16, 42.55], [-1.52, 4.89, 42.55], [-0.3, 3.57, 41.19], [-2.74, 0.75, 41.19], [-1.52, 2.17, 39.9], [-4.02, 4.88, 39.86], [-0.24, 0.84, 38.57], [-2.81, 3.48, 38.56], [-1.52, 4.89, 37.2], [-4.03, 2.16, 37.21], [-2.81, 0.85, 35.85], [-0.23, 3.47, 35.85], [-4.07, 4.94, 34.56], [-1.55, 2.19, 34.51], [-2.81, 3.58, 33.25], [-0.29, 0.73, 33.33], [-4.07, 2.2, 31.82], [-1.55, 4.92, 31.97], [-0.42, 3.48, 30.59], [-2.59, 0.87, 30.65], [-9.62, 5.15, 29.43], [-9.05, 4.89, 54.93], [-7.57, 3.44, 54.62], [-5.51, 0.89, 54.62], [-9.04, 2.16, 53.28], [-6.54, 4.89, 53.23], [-5.29, 3.58, 51.87], [-7.78, 0.75, 51.87], [-6.53, 2.17, 50.6], [-9.04, 4.89, 50.53], [-5.25, 0.84, 49.25], [-7.82, 3.48, 49.25], [-6.53, 4.89, 47.89], [-9.04, 2.16, 47.89], [-7.82, 0.85, 46.54], [-5.25, 3.47, 46.53], [-9.04, 4.89, 45.24], [-6.53, 2.16, 45.2], [-7.76, 3.57, 43.91], [-5.31, 0.75, 43.9], [-9.04, 2.16, 42.55], [-6.53, 4.89, 42.55], [-5.32, 3.57, 41.19], [-7.75, 0.75, 41.19], [-6.54, 2.17, 39.9], [-9.04, 4.88, 39.86], [-5.25, 0.84, 38.57], [-7.82, 3.48, 38.56], [-6.53, 4.89, 37.2], [-9.04, 2.16, 37.21], [-7.82, 0.85, 35.85], [-5.25, 3.47, 35.85], [-8.99, 4.83, 34.57], [-6.53, 2.16, 34.5], [-7.72, 3.57, 33.18], [-5.33, 0.76, 33.16], [-9.06, 2.13, 31.93], [-6.59, 4.94, 31.77], [-5.31, 3.6, 30.3], [-7.85, 0.79, 30.5], [-3.9, 4.99, 29.33]], "largest_force_eV_per_A": 0.058}, "notes_on_the_results": {"known_limit": "Our DFT code often warns that a k-mesh, which is shifted off Γ, lacks the crystal's symmetry. For 107 bulk crystals with that warning, the HSE06 gaps were within 0.1 eV of VASP's. Its effect on the slabs is untested. ", "warnings": ["Cu₂ZnGeS₄'s bare levels, and so the dipole, are those of its partly filled plane, and may be far from a real surface's. So may the line-up, where the crystals hardly bond."]}, "run_times": ["structure search with the learned potential PET-MAD and D3 (176 atoms): 357 s on 16 vCPUs (AMD EPYC).", "r²SCAN+rVV10 potentials and edges of a bulk crystal in our DFT code, 2 runs (8 atoms): 4 to 7 s each on 16 vCPUs (AMD EPYC).", "HSE06 band edges of a bulk crystal in our DFT code, 2 runs (8 atoms): 18 to 22 s each on 16 vCPUs (AMD EPYC).", "r²SCAN+rVV10 relaxation of a slab in our DFT code, 5 runs (80 to 176 atoms): 74 to 1,345 s each on 16 vCPUs (AMD EPYC, Intel Xeon).", "r²SCAN+rVV10 single point of a slab in our DFT code, 5 runs (80 to 176 atoms): 49 to 284 s each on 16 vCPUs (AMD EPYC, Intel Xeon)."]}